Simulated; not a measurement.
{"material": "amorphous Al₆₅Sc₂₉Si₆ oxide", "family": "silicate, aluminate and oxynitride glasses", "design": {"Al": 65, "Mg": 0, "Sr": 0, "La": 0, "Y": 0, "Sc": 29, "Ta": 0, "Ti": 0, "nitrogen": 0}, "nominal_atomic_percent": {"Al": 25.69, "Sc": 11.46, "Si": 2.37, "O": 60.47}, "method": "One small cell of this glass, which a learned potential quenched from the melt. r²SCAN in the DFT code relaxed the atoms without spin, in a cell whose volume the potential had set, and HSE06 was run on the result. A gap lies between a cell's highest filled and lowest empty levels at Γ, so tail and defect states count. The formation energy is from the elements' crystals and O₂ and N₂ molecules, with no correction. The quench is many orders of magnitude faster than any real melt's, and the glass has no hydrogen or pores, so a deposited film may be denser or lighter. This composition may crystallise or unmix when it is really melted.", "check_against_measurements": "None of these values has been checked against measurements.", "atoms_in_the_cell": {"Al": 21, "O": 49, "Sc": 9, "Si": 2}, "shows_crystalline_order": false, "formation_energy_ev_per_atom": -3.261, "r2scan_gap_ev": 4.319, "hse06_gap_ev": 5.361, "relaxation": {"converged": true, "steps": 11, "energy_change_ev": -0.085, "largest_force_left_ev_per_angstrom": 0.02}, "structure_from_the_learned_potential": {"cubic_cell_side_angstrom": 9.867, "positions_angstrom": {"Al": [[0.008, 0.542, 3.222], [1.167, 2.941, 1.343], [8.555, 4.527, 5.202], [4.12, 8.297, 3.553], [7.742, 5.989, 2.893], [4.255, 0.363, 6.111], [4.55, 5.427, 2.38], [7.613, 7.62, 0.206], [1.467, 4.544, 6.652], [5.987, 5.403, 0.135], [6.408, 4.35, 7.245], [8.41, 3.234, 1.812], [2.273, 2.003, 4.236], [5.374, 9.813, 0.629], [2.334, 2.325, 7.979], [0.001, 9.153, 8.079], [6.025, 2.337, 9.717], [9.045, 4.801, 8.831], [6.729, 1.911, 5.288], [7.297, 9.717, 7.601], [9.686, 1.756, 6.107]], "O": [[0.83, 5.204, 8.3], [3.056, 3.84, 7.36], [6.266, 5.829, 1.956], [7.811, 5.841, 9.633], [0.832, 2.778, 7.054], [0.816, 9.294, 2.105], [0.663, 8.167, 6.732], [0.608, 7.138, 3.597], [3.224, 0.967, 7.367], [6.813, 2.835, 1.318], [6.771, 8.903, 1.201], [6.404, 0.746, 8.979], [5.878, 3.214, 6.036], [8.627, 7.27, 1.865], [0.805, 1.121, 4.722], [3.915, 1.614, 4.757], [8.489, 4.413, 3.156], [5.79, 7.095, 9.285], [5.793, 7.925, 4.031], [3.459, 8.872, 5.089], [3.117, 6.864, 8.492], [4.7, 8.386, 7.224], [6.467, 1.43, 3.633], [8.928, 0.597, 7.18], [5.379, 5.595, 6.582], [4.024, 8.953, 9.78], [1.26, 7.025, 0.909], [7.72, 6.177, 4.702], [9.408, 3.715, 0.392], [2.127, 3.643, 4.788], [4.633, 1.603, 0.701], [2.374, 1.833, 2.457], [7.633, 8.24, 6.498], [2.679, 5.869, 5.725], [5.991, 3.91, 8.894], [1.224, 9.671, 9.132], [6.127, 0.534, 6.253], [0.254, 5.234, 5.449], [4.56, 9.627, 2.433], [8.67, 9.328, 3.959], [4.222, 5.209, 0.657], [1.995, 2.348, 9.739], [4.538, 4.043, 3.448], [8.377, 2.666, 5.32], [3.52, 6.689, 3.086], [9.627, 1.987, 2.217], [1.731, 4.516, 1.916], [8.359, 8.65, 8.874], [8.141, 4.593, 7.181]], "Sc": [[2.619, 7.632, 6.572], [6.086, 7.271, 5.881], [4.71, 2.066, 2.761], [1.779, 5.44, 3.795], [2.4, 0.391, 0.614], [9.196, 7.675, 5.285], [2.217, 5.544, 0.024], [4.065, 4.148, 5.592], [6.815, 9.383, 3.153]], "Si": [[4.412, 7.782, 8.727], [0.398, 7.694, 2.063]]}}, "structure_relaxed_by_dft": {"cubic_cell_side_angstrom": 9.867, "positions_angstrom": {"Al": [[0.032, 0.555, 3.228], [1.237, 2.925, 1.356], [8.556, 4.512, 5.185], [4.119, 8.299, 3.554], [7.726, 5.974, 2.9], [4.254, 0.384, 6.103], [4.52, 5.43, 2.377], [7.569, 7.614, 0.221], [1.467, 4.529, 6.648], [5.995, 5.357, 0.159], [6.417, 4.364, 7.236], [8.481, 3.27, 1.77], [2.27, 2.029, 4.261], [5.344, 9.842, 0.66], [2.333, 2.303, 7.979], [9.825, 9.102, 8.064], [6.057, 2.354, 9.706], [9.071, 4.809, 8.825], [6.724, 1.918, 5.26], [7.277, 9.724, 7.594], [9.683, 1.742, 6.117]], "O": [[0.851, 5.229, 8.285], [3.057, 3.819, 7.368], [6.244, 5.831, 1.974], [7.816, 5.821, 9.658], [0.821, 2.765, 7.073], [0.805, 9.282, 2.09], [0.647, 8.147, 6.707], [0.584, 7.128, 3.589], [3.201, 0.939, 7.357], [6.889, 2.96, 1.235], [6.758, 8.939, 1.195], [6.4, 0.763, 8.958], [5.896, 3.23, 6.018], [8.588, 7.284, 1.884], [0.823, 1.121, 4.737], [3.911, 1.643, 4.781], [8.511, 4.415, 3.15], [5.786, 7.082, 9.334], [5.806, 7.947, 4.02], [3.476, 8.853, 5.117], [3.126, 6.877, 8.508], [4.741, 8.364, 7.247], [6.438, 1.45, 3.603], [8.925, 0.575, 7.181], [5.387, 5.601, 6.564], [4.023, 8.979, 9.763], [1.194, 7.015, 0.894], [7.703, 6.158, 4.708], [9.508, 3.748, 0.38], [2.119, 3.663, 4.827], [4.704, 1.645, 0.753], [2.389, 1.852, 2.489], [7.642, 8.23, 6.484], [2.675, 5.903, 5.736], [5.973, 3.915, 8.863], [1.223, 9.557, 9.104], [6.126, 0.537, 6.223], [0.246, 5.241, 5.449], [4.525, 9.625, 2.43], [8.675, 9.356, 3.954], [4.219, 5.187, 0.655], [2.006, 2.243, 9.747], [4.515, 4.057, 3.464], [8.383, 2.648, 5.308], [3.499, 6.702, 3.078], [9.654, 2.003, 2.224], [1.778, 4.521, 1.922], [8.324, 8.625, 8.87], [8.154, 4.579, 7.186]], "Sc": [[2.615, 7.643, 6.603], [6.074, 7.291, 5.876], [4.664, 2.084, 2.774], [1.764, 5.435, 3.799], [2.337, 0.29, 0.59], [9.186, 7.658, 5.279], [2.204, 5.568, 0.024], [4.078, 4.157, 5.61], [6.824, 9.397, 3.143]], "Si": [[4.434, 7.78, 8.746], [0.361, 7.684, 2.066]]}}, "run_times": ["a learned potential's quench at 7 K/ps in LAMMPS, 4 melts to a run, 4 runs (397 to 400 atoms): 3,712 to 4,148 s each on 4 vCPUs (AMD EPYC).", "a learned potential's quench of 6 small cells in LAMMPS (81 atoms): 359 s on 4 vCPUs (AMD EPYC).", "r²SCAN relaxation, 6 runs (81 atoms): 47 to 76 s each on 16 vCPUs (Intel Xeon).", "r²SCAN single point, 6 runs (81 atoms): 9 to 11 s each on 16 vCPUs (Intel Xeon).", "HSE06 single point, 6 runs (81 atoms): 21 to 34 s each on 16 vCPUs (Intel Xeon)."]}